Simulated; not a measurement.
{"series": "Adsorption of the monoaminosilanes on fluorinated bixbyite In₂O₃(111), with 3.4 bridging F per nm²", "what_changes": "the amino group", "about": "These values are gathered from the members' own records, and the series may have further members that aren't given here. A pair of members is compared in the methods that have both. The methods disagree on it if two put it in opposite orders, each by more than any stated margin, and it's otherwise too close to tell if one is within that margin. Signs are counted likewise. A percentage is null where the mean size is within the margin. Agreement between methods doesn't show that they're right.", "quantities": [{"quantity": "adsorption energy, in eV", "methods_and_checks": ["Plane-wave PAW DFT, with one adsorbate in a periodic slab's cell. A learned potential proposed the poses, r²SCAN+rVV10 relaxed the best, and the other functionals took its lowest structure, which they relaxed again on metals and left as it was elsewhere, so another form may be lower in them. Each value is for the lowest structure found in which the adsorbate stays whole, counted from the clean slab and the free adsorbate, and is negative for binding. A member that reacted in every start, or in effect in its lowest structure, is missing. Reactions weren't searched for and no barrier was calculated, so a member with no remark on a lower product may be only metastable too. Members can also differ in their cell, as each one's coverage shows, and unlike surfaces in their slab's thickness and in how fully they're ended."], "members": [{"member": "SiH3(NMe2)", "note": "0.6 per nm²; N bonded to the surface's In at 2.44 Å, with 1 In–F bond of the slab opened; the search also met a lower product of a reaction, at -1.71 eV in r²SCAN+rVV10; that product may have a partly filled band, so its energy may depend more than usual on the coverage; its class is unchecked against measurements; its own record has a doubt", "r²SCAN+rVV10": -1.33, "rev-vdW-DF2": -1.04, "RPBE-D3": -0.88, "HSE06-D3": -1.35, "ωB97M-V": -1.35}, {"member": "SiH3(NiPr2)", "note": "0.6 per nm²; Si bonded to the surface's F at 1.94 Å, with 1 In–F bond of the slab opened; the search also met a lower product of a reaction, at -2.23 eV in r²SCAN+rVV10; that product may have a partly filled band, so its energy may depend more than usual on the coverage; its class is unchecked against measurements; its own record has a doubt", "r²SCAN+rVV10": -1.14, "rev-vdW-DF2": -0.79, "RPBE-D3": -0.67, "HSE06-D3": -1.22, "ωB97M-V": -1.1}, {"member": "SiH3(NSi2H6)", "note": "0.6 per nm²; Si bonded to the surface's F at 1.78 Å, with 1 In–F bond of the slab opened; the search also met a lower product of a reaction, at -2.21 eV in r²SCAN+rVV10; that product may have a partly filled band, so its energy may depend more than usual on the coverage; its class is unchecked against measurements; its own record has a doubt", "r²SCAN+rVV10": -1.25, "rev-vdW-DF2": -0.83, "RPBE-D3": -0.6, "HSE06-D3": -1.44, "ωB97M-V": -1.23}], "agreement": {"margin": 0.05, "all methods": {"on_each_member's_sign": {"agree": 3, "disagree": 0}, "on_each_pair's_order": {"agree": 1, "disagree": 2}}, "rev-vdW-DF2 against r²SCAN+rVV10": {"on_each_member's_sign": {"agree": 3, "disagree": 0}, "on_each_pair's_order": {"agree": 2, "disagree": 0, "too_close_to_tell": 1}, "mean_difference": 0.353, "mean_absolute_difference_as_percent_of_the_mean_size": 28.5, "mean_absolute_difference_in_changes_between_members_as_percent_of_their_mean_size": 68.4}, "RPBE-D3 against r²SCAN+rVV10": {"on_each_member's_sign": {"agree": 3, "disagree": 0}, "on_each_pair's_order": {"agree": 2, "disagree": 1}, "mean_difference": 0.523, "mean_absolute_difference_as_percent_of_the_mean_size": 42.2, "mean_absolute_difference_in_changes_between_members_as_percent_of_their_mean_size": 105.3}, "HSE06-D3 against r²SCAN+rVV10": {"on_each_member's_sign": {"agree": 3, "disagree": 0}, "on_each_pair's_order": {"agree": 2, "disagree": 1}, "mean_difference": -0.0967, "mean_absolute_difference_as_percent_of_the_mean_size": 7.8, "mean_absolute_difference_in_changes_between_members_as_percent_of_their_mean_size": 89.5}, "ωB97M-V against r²SCAN+rVV10": {"on_each_member's_sign": {"agree": 3, "disagree": 0}, "on_each_pair's_order": {"agree": 3, "disagree": 0}, "mean_difference": 0.0133, "mean_absolute_difference_as_percent_of_the_mean_size": 2.2, "mean_absolute_difference_in_changes_between_members_as_percent_of_their_mean_size": 31.6}}}]}